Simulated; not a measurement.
{"material": "amorphous Al₆₅Si₃₀Ta₅ oxide", "family": "silicate, aluminate and oxynitride glasses", "design": {"Al": 65, "Mg": 0, "Sr": 0, "La": 0, "Y": 0, "Sc": 0, "Ta": 5, "Ti": 0, "nitrogen": 0}, "nominal_atomic_percent": {"Al": 24.07, "Si": 11.11, "Ta": 1.85, "O": 62.96}, "method": "One small cell of this glass, which a learned potential quenched from the melt. r²SCAN in the DFT code relaxed the atoms without spin, in a cell whose volume the potential had set, and HSE06 was run on the result. A gap lies between a cell's highest filled and lowest empty levels at Γ, so tail and defect states count. The formation energy is from the elements' crystals and O₂ and N₂ molecules, with no correction. The quench is many orders of magnitude faster than any real melt's, and the glass has no hydrogen or pores, so a deposited film may be denser or lighter. This composition may crystallise or unmix when it is really melted.", "check_against_measurements": "None of these values has been checked against measurements.", "atoms_in_the_cell": {"Al": 19, "O": 49, "Si": 9, "Ta": 1}, "shows_crystalline_order": false, "formation_energy_ev_per_atom": -3.036, "r2scan_gap_ev": 3.733, "hse06_gap_ev": 4.944, "relaxation": {"converged": true, "steps": 8, "energy_change_ev": -0.108, "largest_force_left_ev_per_angstrom": 0.035}, "structure_from_the_learned_potential": {"cubic_cell_side_angstrom": 9.98, "positions_angstrom": {"Al": [[7.918, 6.328, 9.901], [5.802, 1.321, 6.378], [0.763, 6.637, 5.107], [3.127, 4.853, 6.533], [0.665, 3.656, 6.178], [0.789, 7.499, 0.203], [6.056, 8.861, 4.142], [5.61, 5.361, 1.984], [2.03, 0.63, 0.481], [5.236, 4.819, 8.988], [2.581, 4.662, 9.758], [3.125, 7.773, 4.841], [7.446, 4.499, 7.289], [3.627, 0.388, 3.202], [6.942, 9.161, 8.334], [9.496, 3.729, 8.896], [8.253, 9.576, 5.392], [6.851, 2.076, 9.217], [4.522, 2.525, 1.664]], "O": [[1.779, 4.53, 2.637], [8.528, 2.492, 9.832], [9.267, 3.554, 2.166], [6.214, 5.667, 0.318], [6.661, 0.944, 7.903], [4.04, 4.311, 5.114], [6.956, 6.018, 2.869], [5.923, 5.737, 7.494], [8.499, 9.217, 7.13], [7.834, 7.512, 8.552], [6.078, 7.261, 5.259], [2.235, 3.131, 6.887], [3.464, 1.033, 1.526], [9.243, 7.015, 6.095], [1.601, 8.949, 0.602], [0.701, 1.561, 1.118], [3.772, 6.778, 6.194], [4.124, 6.125, 2.39], [8.172, 1.083, 2.016], [8.366, 5.065, 8.763], [9.679, 5.707, 3.861], [7.893, 8.335, 4.135], [1.516, 8.306, 5.48], [3.567, 5.042, 8.301], [2.096, 6.833, 3.698], [2.06, 0.271, 3.868], [5.519, 8.377, 7.606], [9.268, 6.844, 0.853], [9.204, 3.434, 7.169], [2.112, 6.214, 0.766], [7.043, 9.57, 0.079], [0.521, 7.535, 8.398], [6.304, 3.505, 8.381], [6.565, 0.101, 5.345], [5.991, 1.8, 0.812], [7.564, 4.982, 5.614], [4.297, 1.962, 3.619], [9.66, 0.323, 4.877], [2.52, 1.32, 8.915], [4.24, 8.898, 4.138], [1.074, 3.992, 9.434], [4.097, 3.904, 0.504], [6.1, 2.75, 5.407], [5.458, 3.782, 2.809], [4.138, 1.294, 6.778], [0.407, 3.259, 4.533], [1.444, 5.32, 6.062], [5.94, 9.698, 2.564], [1.616, 0.678, 6.531]], "Si": [[5.332, 7.058, 6.725], [4.994, 3.266, 4.369], [2.683, 1.581, 7.355], [9.241, 2.116, 1.358], [6.804, 0.418, 1.423], [0.29, 4.21, 3.268], [2.545, 5.959, 2.367], [9.16, 7.751, 7.579], [1.196, 9.945, 5.159]], "Ta": [[7.8, 6.371, 4.44]]}}, "structure_relaxed_by_dft": {"cubic_cell_side_angstrom": 9.98, "positions_angstrom": {"Al": [[7.922, 6.311, 9.897], [5.754, 1.304, 6.346], [0.761, 6.65, 5.131], [3.112, 4.833, 6.531], [0.649, 3.639, 6.175], [0.78, 7.512, 0.208], [6.067, 8.831, 4.098], [5.59, 5.365, 1.988], [2.044, 0.616, 0.464], [5.234, 4.779, 9.002], [2.568, 4.662, 9.767], [3.133, 7.791, 4.835], [7.421, 4.449, 7.271], [3.582, 0.417, 3.225], [6.947, 9.176, 8.294], [9.485, 3.738, 8.877], [8.224, 9.589, 5.375], [6.869, 1.987, 9.232], [4.534, 2.517, 1.689]], "O": [[1.782, 4.543, 2.674], [8.547, 2.491, 9.831], [9.295, 3.58, 2.147], [6.214, 5.654, 0.329], [6.624, 0.946, 7.842], [4.024, 4.284, 5.118], [6.932, 6.036, 2.892], [5.914, 5.711, 7.495], [8.471, 9.208, 7.105], [7.816, 7.535, 8.583], [6.112, 7.255, 5.271], [2.22, 3.12, 6.883], [3.45, 1.039, 1.548], [9.233, 7.004, 6.105], [1.614, 8.941, 0.634], [0.731, 1.579, 1.115], [3.791, 6.779, 6.175], [4.121, 6.141, 2.424], [8.215, 1.113, 2.056], [8.351, 5.069, 8.729], [9.681, 5.714, 3.873], [7.912, 8.33, 4.131], [1.522, 8.318, 5.496], [3.567, 5.013, 8.307], [2.085, 6.859, 3.698], [2.064, 0.354, 3.962], [5.52, 8.375, 7.592], [9.269, 6.828, 0.845], [9.178, 3.41, 7.158], [2.109, 6.205, 0.781], [7.192, 9.784, 9.967], [0.488, 7.569, 8.412], [6.303, 3.457, 8.415], [6.532, 0.104, 5.288], [6.001, 1.799, 0.858], [7.553, 4.986, 5.601], [4.38, 1.932, 3.613], [9.645, 0.305, 4.848], [2.578, 1.325, 8.918], [4.248, 8.902, 4.086], [1.059, 4.019, 9.412], [4.09, 3.911, 0.532], [6.107, 2.767, 5.446], [5.461, 3.8, 2.826], [4.074, 1.251, 6.669], [0.38, 3.244, 4.529], [1.432, 5.312, 6.067], [6.046, 9.575, 2.48], [1.504, 0.687, 6.613]], "Si": [[5.345, 7.045, 6.725], [5.009, 3.262, 4.375], [2.659, 1.565, 7.347], [9.273, 2.132, 1.356], [6.876, 0.441, 1.43], [0.293, 4.211, 3.279], [2.542, 5.967, 2.378], [9.136, 7.754, 7.586], [1.168, 9.965, 5.206]], "Ta": [[7.817, 6.377, 4.438]]}}, "run_times": ["a learned potential's quench at 7 K/ps in LAMMPS, 4 melts to a run, 4 runs (400 to 402 atoms): 3,079 to 4,834 s each on 4 vCPUs (AMD EPYC).", "a learned potential's quench of 6 small cells in LAMMPS (78 atoms): 288 s on 4 vCPUs (AMD EPYC).", "r²SCAN relaxation, 6 runs (78 to 84 atoms): 19 to 53 s each on 16 vCPUs (AMD EPYC, Intel Xeon).", "r²SCAN single point, 6 runs (78 to 84 atoms): 7 to 9 s each on 16 vCPUs (AMD EPYC).", "HSE06 single point, 6 runs (78 to 84 atoms): 14 to 40 s each on 16 vCPUs (AMD EPYC, Intel Xeon)."]}